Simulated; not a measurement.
{"subject": "Diffusion of Cu along the Σ9 (221)[1-10] symmetric tilt boundary of Al (fcc)", "series": ["Solutes and the host's own atoms diffusing along the Σ9 (221)[1-10] symmetric tilt boundary of Al (fcc), in which the moving element changes", "Diffusion of Cu along grain boundaries of Al (fcc), in which the boundary changes", "Diffusion of Cu along the Σ9 (221)[1-10] symmetric tilt boundary of metals, in which the host changes"], "method": "Plane-wave PAW r²SCAN, at a cutoff of 450 eV, with no spin–orbit coupling, zero-point energy, tunnelling or entropy. The periodic cell has 160 sites and one defect, 10.2 Å from its images. Its size is fixed, as are the atoms at its second boundary, 13.7 Å away. The perfect crystal's cell has 108 sites, and meshes that are about as dense. A learned potential proposed the defect's forms and the hops between them, some of several atoms at once, within about 4.5 Å of the boundary. An optimiser of ours then relaxed on r²SCAN's forces the forms that might be lowest, and the forms and saddles of the lowest routes, aiming at 0.03 eV/Å, on 4 k-points and with a Gaussian smearing of 0.25 eV. Those runs had no spin. It passed by those of the host's hops that the potential, corrected by the case's DFT results, put about 0.3 eV or more under their route's top. Each relaxed hop was traced from end to end, in steps that move no atom by more than about 1 Å, so a short one may have no points but its ends and its top. No frequencies were calculated. Each energy is a single point on 22 k-points, with a search for lower electronic states, extrapolated from a smearing of 0.15 eV. There the program solves a few k-points and interpolates to the rest, and the search's trials take a coarser mesh. The other methods are such single points on r²SCAN's deciding structures, on 22 k-points, scaled to their own volume of Al: PBEsol (360 eV, lengths × 1.0048) and RPBE (360 eV, lengths × 1.0177). Lengths, charges and moments are r²SCAN's. A route is a chain of hops that carries Cu on without end, at least partly along the named direction, and its migration barrier is its highest point over that defect's lowest form. A guest and its vacancy or extra atom travel together, within about half the cell's width, so routes on which they part are left out. Each activation energy counts from the lowest state in its own cell, so where the boundary binds the mover it can have a higher one than the crystal and still carry more. An activation energy adds the cost of forming that defect from the lowest state of Cu in the same cell, with the host's atoms taken from or given to the perfect crystal.", "known_errors": "In random cases without a gap, a second search, twice as hard and on another potential, changed the easiest direction's value by 0.03 eV on average (2% of the mean value), and by over 0.1 eV in 4 of 32, and the other direction's by 0.02 eV on average (1% of the mean value), and by over 0.1 eV in 3 of 32. In tests, mostly of metals' grain boundaries, a new search in a cell of about twice the area changed the easiest direction's value by 0.15 eV on average (8% of the mean value), and by over 0.1 eV in 7 of 12, and the other direction's by 0.13 eV on average (6% of the mean value), and by over 0.1 eV in 3 of 11. One ordered boundary or interface at 0 K isn't a real one, which is more disordered and has many routes.", "lab_check": "This sort missed its lab check, of activation energies in metals. Differences between guests in one metal were off by 0.41 eV, or 148% of their measured size. Differences between metals' self-diffusion were off by 0.50 eV, or 54% of their measured size. Most guests' measurements are of the triple product, which includes segregation, and were compared with the route's top over the guest in the perfect crystal. The median of three of our higher-energy boundaries stood for a polycrystal. Each was taken in its easiest direction, though a real polycrystal needs the harder ones too.", "clean_boundary": {"method": "r²SCAN", "crystal": "fcc", "sigma": 9, "disorientation_deg": 38.94, "energy_J_m2": 0.585, "excess_volume_A": 0.42, "work_of_separation_J_m2": 1.55, "roomiest_hole_radius_A": 2.22, "roomiest_hole_radius_in_the_bulk_A": 2.0, "repeat_in_coincidence_cells": 1, "found_by": "A search of 1,382 trials on interatomic potentials, ranked by the learned PET-MAD, varied the grains' slide, the boundary's number of atoms and its repeat, at the crystal's composition. r²SCAN relaxed the lowest candidates, and this is the lowest of those that ended soundly, or the simplest that ties with it. Another form lies within 3% of its energy."}, "in_the_perfect_crystal": [{"defect": "Cu on a site", "searched": {"PET-MAD": {"starts": 5, "forms": 1}, "r²SCAN": {"forms": 1}}, "forms": [{"form": "A", "Cu": {"neighbours_A": {"Al": [2.77, 2.77, 2.78, 2.78, 2.78, 2.78, 2.79, 2.79, 2.79, 2.79, 2.79, 2.79]}, "next_atom_beyond_those_A": 3.99, "Voronoi_volume_A3": 15.3, "from_the_nearest_Al_site_A": 0.01}, "over_the_lowest_form_eV": {"r²SCAN": 0.0}}], "lowest_form_over_the_lowest_state_of_Cu_here_eV": {"r²SCAN": 0.0, "PBEsol": 0.0, "RPBE": 0.0}}, {"defect": "Cu in place of Al, with one Al vacancy", "searched": {"PET-MAD": {"starts": 20, "forms": 4, "paths": 6}, "r²SCAN": {"forms": 4, "paths": 2}}, "forms": [{"form": "A", "Cu": {"neighbours_A": {"Al": [2.73, 2.75, 2.75, 2.75, 2.75, 2.75, 2.75, 2.76, 2.76, 2.78, 2.79]}, "next_atom_beyond_those_A": 3.96, "Voronoi_volume_A3": 15.8, "from_the_nearest_Al_site_A": 0.06}, "emptiest_Al_site_before_it_was_emptied": {"neighbours_A": {"Al": [2.82, 2.82, 2.82, 2.82, 2.82, 2.82, 2.82, 2.82, 2.82, 2.82, 2.82, 2.82]}, "next_atom_beyond_those_A": 3.99, "Voronoi_volume_A3": 15.9}, "nearest_atom_to_that_site_now_A": 2.71, "Cu_to_that_A": 2.89, "over_the_lowest_form_eV": {"r²SCAN": 0.0}}, {"form": "B", "Cu": {"neighbours_A": {"Al": [2.76, 2.77, 2.77, 2.77, 2.78, 2.78, 2.79, 2.79, 2.8, 2.8, 2.8, 2.82]}, "next_atom_beyond_those_A": 3.98, "Voronoi_volume_A3": 15.3, "from_the_nearest_Al_site_A": 0.04}, "emptiest_Al_site_before_it_was_emptied": {"neighbours_A": {"Al": [2.82, 2.82, 2.82, 2.82, 2.82, 2.82, 2.82, 2.82, 2.82, 2.82, 2.82, 2.82]}, "next_atom_beyond_those_A": 3.99, "Voronoi_volume_A3": 15.9}, "nearest_atom_to_that_site_now_A": 2.78, "Cu_to_that_A": 5.61, "over_the_lowest_form_eV": {"r²SCAN": 0.02}}], "lowest_form_over_the_lowest_state_of_Cu_here_eV": {"r²SCAN": 0.73, "PBEsol": 0.75, "RPBE": 0.64}, "main_hops": [{"hop": 1, "between_forms": ["A", "A"], "atoms_that_move_A": [["Cu", 2.95]], "Cu_at_the_top": {"neighbours_A": {"Al": [2.47, 2.47, 2.47, 2.47, 3.02, 3.02, 3.04, 3.04]}, "next_atom_beyond_those_A": 3.71, "Voronoi_volume_A3": 18.8}, "top_over_its_two_ends_eV": {"r²SCAN": [0.65, 0.65]}, "top_over_the_lowest_form_eV": {"r²SCAN": 0.65}}], "lowest_route_in_any_direction": {"hops_in_a_repeat": 4, "repeat_A": 2.83, "highest_hop": 1, "migration_barrier_eV": {"r²SCAN": 0.65, "PBEsol": 0.59, "RPBE": 0.51}}}, {"defect": "Cu as an interstitial, or on a site beside an interstitial Al atom", "not_calculated": "The learned potential put this defect's forms, and any routes that it found, over 1 eV above another's."}], "at_the_boundary": [{"defect": "Cu on a site", "searched": {"PET-MAD": {"starts": 22, "forms": 6}, "r²SCAN": {"forms": 2}}, "forms": [{"form": "A", "Cu": {"height_A": 0.68, "neighbours_A": {"Al": [2.55, 2.6, 2.6, 2.62, 2.72, 2.72, 2.76, 2.76, 2.79, 2.8]}, "next_atom_beyond_those_A": 3.89, "Voronoi_volume_A3": 15.0, "from_the_nearest_Al_site_A": 0.12}, "over_the_lowest_form_eV": {"r²SCAN": 0.0}}, {"form": "B", "Cu": {"height_A": 1.49, "neighbours_A": {"Al": [2.57, 2.62, 2.64, 2.64, 2.72, 2.73, 2.77, 2.77, 2.78, 2.78]}, "next_atom_beyond_those_A": 3.8, "Voronoi_volume_A3": 15.6, "from_the_nearest_Al_site_A": 0.26}, "over_the_lowest_form_eV": {"r²SCAN": 0.07}}], "lowest_form_over_the_lowest_state_of_Cu_here_eV": {"r²SCAN": 0.15, "PBEsol": 0.15, "RPBE": 0.08}}, {"defect": "Cu in place of Al, with one Al vacancy", "searched": {"PET-MAD": {"starts": 148, "forms": 180, "paths": 880}, "r²SCAN": {"forms": 14, "paths": 9, "further_tops_looked_at": 27}}, "forms": [{"form": "A", "Cu": {"height_A": 1.58, "neighbours_A": {"Al": [2.45, 2.48, 2.55, 2.57, 2.58, 2.6, 2.61, 2.61, 2.74]}, "next_atom_beyond_those_A": 3.56, "Voronoi_volume_A3": 13.8, "from_the_nearest_Al_site_A": 0.45}, "emptiest_Al_site_before_it_was_emptied": {"height_A": 1.24, "neighbours_A": {"Al": [2.68, 2.76, 2.76, 2.8, 2.82, 2.82, 2.82, 2.82, 2.87, 2.87]}, "next_atom_beyond_those_A": 3.53, "Voronoi_volume_A3": 17.5}, "nearest_atom_to_that_site_now_A": 1.78, "Cu_to_that_A": 3.07, "host_atoms_well_off_their_sites": 2, "over_the_lowest_form_eV": {"r²SCAN": 0.0}}, {"form": "B", "Cu": {"height_A": 0.64, "neighbours_A": {"Al": [2.52, 2.55, 2.56, 2.61, 2.64, 2.65, 2.66, 2.68, 2.69]}, "next_atom_beyond_those_A": 3.71, "Voronoi_volume_A3": 14.6, "from_the_nearest_Al_site_A": 0.18}, "emptiest_Al_site_before_it_was_emptied": {"height_A": 0.6, "neighbours_A": {"Al": [2.68, 2.76, 2.76, 2.79, 2.79, 2.8, 2.82, 2.82, 2.82, 2.82]}, "next_atom_beyond_those_A": 3.89, "Voronoi_volume_A3": 16.9}, "nearest_atom_to_that_site_now_A": 1.94, "Cu_to_that_A": 2.97, "host_atoms_well_off_their_sites": 1, "over_the_lowest_form_eV": {"r²SCAN": 0.04}}, {"form": "C", "Cu": {"height_A": 1.52, "neighbours_A": {"Al": [2.54, 2.58, 2.58, 2.63, 2.63, 2.68, 2.69, 2.7, 2.75]}, "next_atom_beyond_those_A": 3.72, "Voronoi_volume_A3": 15.6, "from_the_nearest_Al_site_A": 0.31}, "emptiest_Al_site_before_it_was_emptied": {"height_A": 1.24, "neighbours_A": {"Al": [2.68, 2.76, 2.76, 2.8, 2.82, 2.82, 2.82, 2.82, 2.87, 2.87]}, "next_atom_beyond_those_A": 3.53, "Voronoi_volume_A3": 17.5}, "nearest_atom_to_that_site_now_A": 2.4, "Cu_to_that_A": 2.94, "over_the_lowest_form_eV": {"r²SCAN": 0.14}}, {"form": "D", "Cu": {"height_A": 1.49, "neighbours_A": {"Al": [2.56, 2.59, 2.59, 2.64, 2.66, 2.68, 2.7, 2.72, 2.73]}, "next_atom_beyond_those_A": 3.77, "Voronoi_volume_A3": 15.7, "from_the_nearest_Al_site_A": 0.27}, "emptiest_Al_site_before_it_was_emptied": {"height_A": 1.79, "neighbours_A": {"Al": [2.8, 2.8, 2.82, 2.82, 2.82, 2.82, 2.87, 2.87, 2.87, 2.87, 2.88]}, "next_atom_beyond_those_A": 3.53, "Voronoi_volume_A3": 17.2}, "nearest_atom_to_that_site_now_A": 2.58, "Cu_to_that_A": 2.88, "over_the_lowest_form_eV": {"r²SCAN": 0.35}}, {"form": "E", "Cu": {"height_A": 1.94, "neighbours_A": {"Al": [2.69, 2.69, 2.73, 2.73, 2.73, 2.75, 2.75, 2.76, 2.8, 2.83]}, "next_atom_beyond_those_A": 3.67, "Voronoi_volume_A3": 16.5, "from_the_nearest_Al_site_A": 0.15}, "emptiest_Al_site_before_it_was_emptied": {"height_A": 1.24, "neighbours_A": {"Al": [2.68, 2.76, 2.76, 2.8, 2.82, 2.82, 2.82, 2.82, 2.87, 2.87]}, "next_atom_beyond_those_A": 3.53, "Voronoi_volume_A3": 17.5}, "nearest_atom_to_that_site_now_A": 2.54, "Cu_to_that_A": 2.86, "over_the_lowest_form_eV": {"r²SCAN": 0.38}}], "lowest_form_over_the_lowest_state_of_Cu_here_eV": {"r²SCAN": 0.52, "PBEsol": 0.47, "RPBE": 0.4}, "main_hops": [{"hop": 1, "between_forms": ["one that isn't listed", "one that isn't listed"], "atoms_that_move_A": [["Al", 2.3], ["Al", 1.61], ["Al", 1.18]], "Al_at_the_top": {"height_A": 0.65, "neighbours_A": {"Al": [2.67, 2.67, 2.69, 2.76, 2.78, 2.8, 2.94, 3.09, 3.16]}, "next_atom_beyond_those_A": 3.46, "Voronoi_volume_A3": 18.6, "Bader_charge_e": -0.12}, "top_over_the_lowest_form_eV": {"r²SCAN": 0.49}}, {"hop": 2, "between_forms": ["C", "C"], "atoms_that_move_A": [["Cu", 3.02]], "Cu_at_the_top": {"height_A": 1.5, "neighbours_A": {"Al": [2.43, 2.47, 2.51, 2.55, 2.59, 2.7, 2.8]}, "next_atom_beyond_those_A": 3.27, "Voronoi_volume_A3": 16.8}, "top_over_its_two_ends_eV": {"r²SCAN": [0.4, 0.4]}, "top_over_the_lowest_form_eV": {"r²SCAN": 0.53}}, {"hop": 3, "between_forms": ["one that isn't listed", "one that isn't listed"], "atoms_that_move_A": [["Cu", 3.16]], "Cu_at_the_top": {"height_A": 0.24, "neighbours_A": {"Al": [2.41, 2.42, 2.52, 2.54, 2.59, 2.69]}, "next_atom_beyond_those_A": 3.18, "Voronoi_volume_A3": 17.6}, "top_over_the_lowest_form_eV": {"r²SCAN": 0.81}}, {"hop": 4, "between_forms": ["D", "E"], "atoms_that_move_A": [["Cu", 2.86]], "Cu_at_the_top": {"height_A": 1.59, "neighbours_A": {"Al": [2.44, 2.46, 2.48, 2.62, 2.77, 2.91, 2.91]}, "next_atom_beyond_those_A": 3.3, "Voronoi_volume_A3": 19.1}, "top_over_its_two_ends_eV": {"r²SCAN": [0.53, 0.5]}, "top_over_the_lowest_form_eV": {"r²SCAN": 0.88}}], "lowest_route_along_[1-10]": {"hops_in_a_repeat": 5, "repeat_A": {"[1-10]": 2.82, "[11-4]": 0.0}, "highest_hop": 2, "migration_barrier_eV": {"r²SCAN": 0.53, "PBEsol": 0.57, "RPBE": 0.46}}, "lowest_route_along_[11-4]": {"hops_in_a_repeat": 18, "repeat_A": {"[1-10]": 2.82, "[11-4]": 8.47}, "highest_hop": 4, "migration_barrier_eV": {"r²SCAN": 0.88, "PBEsol": 1.03, "RPBE": 0.79}}}, {"defect": "Cu as an interstitial, or on a site beside an interstitial Al atom", "searched": {"PET-MAD": {"starts": 147, "forms": 28, "paths": 420}, "r²SCAN": {"forms": 3, "paths": 4, "further_tops_looked_at": 4}}, "forms": [{"form": "A", "Cu": {"height_A": 0.49, "neighbours_A": {"Al": [2.36, 2.41, 2.42, 2.47, 2.53, 2.54, 2.55, 2.55]}, "next_atom_beyond_those_A": 3.51, "Voronoi_volume_A3": 13.1, "from_the_nearest_Al_site_A": 2.13}, "over_the_lowest_form_eV": {"r²SCAN": 0.0}}, {"form": "B", "Cu": {"height_A": 0.99, "neighbours_A": {"Al": [2.43, 2.49, 2.54, 2.54, 2.59, 2.66, 2.72, 2.77, 3.02]}, "next_atom_beyond_those_A": 3.24, "Voronoi_volume_A3": 14.5, "from_the_nearest_Al_site_A": 0.41}, "Al_atom_farthest_off_a_site": {"height_A": 0.45, "neighbours_A": {"Cu": [2.43], "Al": [2.51, 2.52, 2.58, 2.59, 2.65, 2.68, 2.77]}, "next_atom_beyond_those_A": 3.16, "Voronoi_volume_A3": 14.8, "from_the_nearest_Al_site_A": 2.13}, "Cu_to_that_A": 2.43, "host_atoms_well_off_their_sites": 1, "over_the_lowest_form_eV": {"r²SCAN": 0.92}}, {"form": "C", "Cu": {"height_A": 0.47, "neighbours_A": {"Al": [2.49, 2.52, 2.61, 2.62, 2.64, 2.66, 2.78, 2.8, 2.81, 3.04]}, "next_atom_beyond_those_A": 3.41, "Voronoi_volume_A3": 15.0, "from_the_nearest_Al_site_A": 0.27}, "Al_atom_farthest_off_a_site": {"height_A": 0.6, "neighbours_A": {"Al": [2.48, 2.48, 2.6, 2.63, 2.65, 2.68, 2.86, 2.93], "Cu": [2.49]}, "next_atom_beyond_those_A": 3.41, "Voronoi_volume_A3": 14.6, "from_the_nearest_Al_site_A": 2.04}, "Cu_to_that_A": 2.49, "host_atoms_well_off_their_sites": 1, "over_the_lowest_form_eV": {"r²SCAN": 0.97}}], "lowest_form_over_the_lowest_state_of_Cu_here_eV": {"r²SCAN": 0.0, "PBEsol": 0.0, "RPBE": 0.0}, "main_hops": [{"hop": 1, "between_forms": ["A", "A"], "atoms_that_move_A": [["Cu", 2.81]], "Cu_at_the_top": {"height_A": 0.69, "neighbours_A": {"Al": [2.29, 2.32, 2.41, 2.48, 2.49, 2.59, 2.6]}, "next_atom_beyond_those_A": 3.4, "Voronoi_volume_A3": 14.0}, "top_over_its_two_ends_eV": {"r²SCAN": [0.57, 0.57]}, "top_over_the_lowest_form_eV": {"r²SCAN": 0.57}}, {"hop": 2, "between_forms": ["A", "C"], "atoms_that_move_A": [["Al", 2.18], ["Cu", 2.15]], "Cu_at_the_top": {"height_A": 0.04, "neighbours_A": {"Al": [2.4, 2.46, 2.47, 2.48, 2.49, 2.62]}, "next_atom_beyond_those_A": 3.13, "Voronoi_volume_A3": 15.2}, "top_over_its_two_ends_eV": {"r²SCAN": [1.18, 0.21]}, "top_over_the_lowest_form_eV": {"r²SCAN": 1.18}}, {"hop": 3, "between_forms": ["B", "C"], "atoms_that_move_A": [["Al", 2.47], ["Al", 2.45], ["Al", 1.79]], "Al_at_the_top": {"height_A": 1.72, "neighbours_A": {"Al": [2.62, 2.66, 2.69, 2.69, 2.71, 2.8, 2.92, 2.95, 3.03], "Cu": [3.18]}, "next_atom_beyond_those_A": 3.44, "Voronoi_volume_A3": 17.1}, "top_over_its_two_ends_eV": {"r²SCAN": [0.35, 0.3]}, "top_over_the_lowest_form_eV": {"r²SCAN": 1.28}}], "lowest_route_along_[1-10]": {"hops_in_a_repeat": 1, "repeat_A": {"[1-10]": 2.82, "[11-4]": 0.0}, "highest_hop": 1, "migration_barrier_eV": {"r²SCAN": 0.57, "PBEsol": 0.49, "RPBE": 0.44}}, "lowest_route_along_[11-4]": {"hops_in_a_repeat": 6, "repeat_A": {"[1-10]": 2.82, "[11-4]": 8.47}, "highest_hop": 3, "migration_barrier_eV": {"r²SCAN": 1.28, "PBEsol": 0.99, "RPBE": 0.92}}}], "result": {"in the perfect crystal": {"carried_in_r²SCAN_by": "Cu in place of Al, with one Al vacancy", "activation_energy_eV": {"r²SCAN": 1.39, "PBEsol": 1.34, "RPBE": 1.14}}, "along [1-10]": {"carried_in_r²SCAN_by": "Cu as an interstitial, or on a site beside an interstitial Al atom", "activation_energy_eV": {"r²SCAN": 0.57, "PBEsol": 0.49, "RPBE": 0.44}}, "along [11-4]": {"carried_in_r²SCAN_by": "Cu as an interstitial, or on a site beside an interstitial Al atom", "activation_energy_eV": {"r²SCAN": 1.28, "PBEsol": 0.99, "RPBE": 0.92}}, "segregation_energy_eV_negative_if_bound": {"r²SCAN": -0.35, "PBEsol": -0.4, "RPBE": -0.27}, "easiest_top_over_the_lowest_state_in_the_perfect_crystal_eV": {"r²SCAN": 0.22, "PBEsol": 0.09, "RPBE": 0.17}, "easiest_direction_less_the_perfect_crystal_eV": {"r²SCAN": -0.81, "PBEsol": -0.85, "RPBE": -0.7}, "agreement": "The methods agree on the sign. In r²SCAN, PBEsol and RPBE the activation energy is lower along the boundary. They span 0.15 eV, or 18% of the largest.", "with_the_segregation_energy_counted": {"about": "That difference plus the segregation energy is the change in the activation energy of the flux of Cu, while it's dilute and in equilibrium with the perfect crystal. A strongly bound one soon fills its sites, and then gains less.", "easiest_direction_less_the_perfect_crystal_eV": {"r²SCAN": -1.16, "PBEsol": -1.24, "RPBE": -0.97}, "agreement": "The methods agree on the sign. In r²SCAN, PBEsol and RPBE that flux has a lower activation energy along the boundary. They span 0.27 eV, or 22% of the largest."}, "log10_rates": {"about": "The common logarithm of (kT/h) exp(−E/kT), per second, with that activation energy as E. The prefactor is assumed, and entropies and correlation are left out, so it may be off by a few powers of ten.", "at_100_C": {"easiest direction": {"r²SCAN": 5.2, "PBEsol": 6.3, "RPBE": 6.9, "spread": 1.7}, "perfect crystal": {"r²SCAN": -5.9, "PBEsol": -5.2, "RPBE": -2.5, "spread": 3.4}}, "at_400_C": {"easiest direction": {"r²SCAN": 8.9, "PBEsol": 9.5, "RPBE": 9.9, "spread": 1.0}, "perfect crystal": {"r²SCAN": 2.7, "PBEsol": 3.1, "RPBE": 4.6, "spread": 1.9}}}}, "structures": {"of": "Cu as an interstitial, or on a site beside an interstitial Al atom, at the boundary, relaxed in r²SCAN", "cell_A": [[5.6493, 8.4739, 0.0], [-5.6493, 8.4739, 0.0], [0.0, 0.0, 27.4656]], "boundary_at_z_A": 13.73, "symbols": "Al Al Al Al Al Al Al Al Al Al Al Al Al Al Al Al Al Al Al Al Al Al Al Al Al Al Al Al Al Al Al Al Al Al Al Al Al Al Al Al Al Al Al Al Al Al Al Al Al Al Al Al Al Al Al Al Al Al Al Al Al Al Al Al Al Al Al Al Al Al Al Al Al Al Al Al Al Al Al Al Al Al Al Al Al Al Al Al Al Al Al Al Al Al Al Al Al Al Al Al Al Al Al Al Al Al Al Al Al Al Al Al Al Al Al Al Al Al Al Al Al Al Al Al Al Al Al Al Al Al Al Al Al Al Al Al Al Al Al Al Al Al Al Al Al Al Al Al Al Al Al Al Al Al Al Al Al Al Al Al Cu", "lowest_form_A": [[-1.41, 13.68, 0.6], [-2.82, 15.96, 1.24], [-1.41, 9.91, 1.79], [-2.82, 14.15, 25.67], [-1.41, 11.72, 26.23], [-2.82, 9.44, 26.87], [1.41, 5.2, 0.6], [0.0, 7.48, 1.24], [1.41, 1.44, 1.79], [0.0, 5.68, 25.67], [1.41, 3.25, 26.23], [0.0, 0.96, 26.87], [1.41, 13.68, 0.6], [0.0, 15.96, 1.24], [1.41, 9.91, 1.79], [0.0, 14.15, 25.67], [1.41, 11.72, 26.23], [0.0, 9.44, 26.87], [4.24, 13.68, 0.6], [2.82, 15.96, 1.24], [4.24, 9.91, 1.79], [2.82, 14.15, 25.67], [4.24, 11.72, 26.23], [2.82, 9.44, 26.87], [-2.82, 12.22, 2.5], [-1.41, 14.59, 3.24], [-2.82, 8.49, 3.83], [-1.41, 10.82, 4.51], [-2.82, 13.17, 5.18], [-1.42, 15.56, 5.84], [-2.83, 9.43, 6.5], [-1.41, 11.78, 7.17], [-2.83, 14.13, 7.83], [-1.42, 16.52, 8.49], [-2.83, 10.38, 9.17], [-1.42, 12.71, 9.82], [-2.83, 15.11, 10.42], [-1.42, 8.98, 11.18], [-2.83, 11.26, 11.89], [-1.33, 13.71, 12.33], [-2.84, 16.07, 13.06], [-1.4, 11.77, 14.32], [-2.83, 9.48, 14.96], [-1.4, 15.51, 15.55], [-2.83, 13.12, 16.46], [-1.41, 10.82, 16.99], [-2.83, 16.9, 17.57], [-1.4, 14.59, 18.29], [-2.83, 12.21, 19.02], [-1.41, 9.86, 19.61], [-2.83, 15.99, 20.27], [-1.41, 13.65, 20.96], [-2.82, 11.29, 21.63], [-1.41, 8.92, 22.27], [-2.83, 15.06, 22.95], [-1.41, 12.72, 23.63], [-2.82, 10.34, 24.23], [-1.41, 16.46, 24.96], [-0.0, 3.75, 2.5], [1.41, 6.11, 3.24], [-0.0, 0.02, 3.83], [1.41, 2.35, 4.51], [-0.0, 4.7, 5.18], [1.41, 7.08, 5.84], [-0.0, 0.96, 6.5], [1.41, 3.3, 7.17], [-0.01, 5.66, 7.83], [1.4, 8.04, 8.49], [-0.0, 1.92, 9.18], [1.41, 4.23, 9.82], [-0.02, 6.64, 10.43], [1.41, 0.5, 11.18], [0.0, 2.81, 11.92], [1.33, 5.24, 12.34], [-0.04, 7.56, 13.09], [1.4, 3.3, 14.32], [-0.0, 0.98, 14.98], [1.39, 7.03, 15.54], [-0.02, 4.71, 16.29], [1.4, 2.34, 16.99], [-0.01, 8.44, 17.59], [1.4, 6.12, 18.29], [-0.01, 3.76, 18.96], [1.41, 1.38, 19.61], [-0.0, 7.52, 20.28], [1.41, 5.17, 20.96], [-0.0, 2.82, 21.61], [1.41, 0.45, 22.28], [-0.0, 6.58, 22.95], [1.41, 4.25, 23.63], [0.0, 1.87, 24.22], [1.41, 7.98, 24.96], [0.0, 12.22, 2.5], [1.41, 14.58, 3.24], [-0.0, 8.49, 3.83], [1.41, 10.82, 4.51], [0.0, 13.17, 5.18], [1.41, 15.55, 5.84], [-0.0, 9.43, 6.5], [1.41, 11.78, 7.18], [0.0, 14.13, 7.83], [1.41, 16.52, 8.49], [-0.01, 10.39, 9.18], [1.4, 12.72, 9.87], [0.01, 15.12, 10.43], [1.4, 8.99, 11.17], [-0.01, 11.28, 11.92], [1.42, 13.72, 12.49], [0.02, 16.03, 13.09], [1.4, 11.75, 14.33], [0.0, 9.45, 14.98], [1.41, 15.49, 15.5], [0.02, 13.18, 16.28], [1.42, 10.82, 16.99], [0.0, 16.92, 17.59], [1.42, 14.59, 18.27], [0.0, 12.24, 18.96], [1.41, 9.86, 19.61], [0.0, 15.99, 20.28], [1.41, 13.64, 20.95], [0.0, 11.29, 21.61], [1.41, 8.92, 22.28], [0.0, 15.05, 22.95], [1.41, 12.72, 23.63], [0.0, 10.34, 24.22], [1.41, 16.45, 24.96], [2.82, 12.22, 2.5], [4.24, 14.59, 3.24], [2.82, 8.49, 3.83], [4.24, 10.82, 4.51], [2.82, 13.17, 5.19], [4.23, 15.55, 5.84], [2.82, 9.43, 6.51], [4.23, 11.78, 7.18], [2.82, 14.13, 7.84], [4.22, 16.52, 8.49], [2.82, 10.39, 9.18], [4.24, 12.72, 9.87], [2.82, 15.09, 10.46], [4.24, 8.99, 11.18], [2.82, 11.29, 11.93], [4.22, 13.72, 12.49], [2.82, 16.01, 13.11], [4.25, 11.75, 14.33], [2.82, 9.46, 14.97], [4.23, 15.49, 15.5], [2.82, 13.19, 16.25], [4.22, 10.82, 16.99], [2.82, 16.92, 17.56], [4.23, 14.59, 18.27], [2.82, 12.24, 18.95], [4.23, 9.86, 19.61], [2.82, 15.99, 20.27], [4.23, 13.64, 20.95], [2.82, 11.29, 21.61], [4.24, 8.92, 22.28], [2.82, 15.06, 22.94], [4.24, 12.72, 23.63], [2.82, 10.34, 24.23], [4.24, 16.45, 24.96], [2.83, 5.41, 14.22]], "top_of_the_easiest_route_A": [[-1.41, 13.68, 0.6], [-2.82, 15.96, 1.24], [-1.41, 9.91, 1.79], [-2.82, 14.15, 25.67], [-1.41, 11.72, 26.23], [-2.82, 9.44, 26.87], [1.41, 5.2, 0.6], [0.0, 7.48, 1.24], [1.41, 1.44, 1.79], [0.0, 5.68, 25.67], [1.41, 3.25, 26.23], [0.0, 0.96, 26.87], [1.41, 13.68, 0.6], [0.0, 15.96, 1.24], [1.41, 9.91, 1.79], [0.0, 14.15, 25.67], [1.41, 11.72, 26.23], [0.0, 9.44, 26.87], [4.24, 13.68, 0.6], [2.82, 15.96, 1.24], [4.24, 9.91, 1.79], [2.82, 14.15, 25.67], [4.24, 11.72, 26.23], [2.82, 9.44, 26.87], [-2.83, 12.21, 2.5], [-1.41, 14.57, 3.24], [-2.82, 8.47, 3.83], [-1.41, 10.79, 4.5], [-2.83, 13.14, 5.18], [-1.41, 15.52, 5.85], [-2.83, 9.38, 6.5], [-1.41, 11.71, 7.14], [-2.84, 14.08, 7.82], [-1.42, 16.45, 8.51], [-2.84, 10.3, 9.17], [-1.42, 12.61, 9.72], [-2.84, 15.04, 10.43], [-1.42, 8.89, 11.2], [-2.85, 11.18, 11.86], [-1.42, 13.53, 12.16], [-2.81, 15.86, 13.18], [-1.42, 11.65, 14.22], [-2.82, 9.46, 14.96], [-1.42, 15.87, 15.81], [-2.83, 13.23, 16.29], [-1.42, 10.86, 16.97], [-2.88, 17.02, 17.67], [-1.41, 14.65, 18.32], [-2.82, 12.28, 18.95], [-1.41, 9.91, 19.61], [-2.83, 16.04, 20.29], [-1.41, 13.68, 20.96], [-2.82, 11.33, 21.61], [-1.41, 8.95, 22.27], [-2.83, 15.08, 22.95], [-1.41, 12.74, 23.64], [-2.82, 10.36, 24.22], [-1.41, 16.46, 24.96], [-0.0, 3.74, 2.5], [1.41, 6.09, 3.23], [-0.0, -0.0, 3.83], [1.41, 2.32, 4.51], [0.0, 4.66, 5.18], [1.41, 7.04, 5.84], [-0.0, 0.91, 6.51], [1.41, 3.25, 7.18], [-0.01, 5.6, 7.84], [1.4, 7.98, 8.5], [-0.01, 1.84, 9.19], [1.4, 4.16, 9.84], [-0.01, 6.55, 10.45], [1.39, 0.42, 11.22], [-0.02, 2.74, 11.92], [1.4, 5.16, 12.42], [0.02, 7.45, 13.14], [1.42, 3.28, 14.31], [0.02, 1.04, 14.9], [1.4, 7.09, 15.57], [0.01, 4.76, 16.23], [1.42, 2.4, 16.97], [-0.01, 8.49, 17.59], [1.42, 6.16, 18.27], [0.0, 3.81, 18.92], [1.42, 1.46, 19.63], [-0.0, 7.56, 20.27], [1.41, 5.21, 20.94], [0.0, 2.86, 21.61], [1.42, 0.48, 22.28], [-0.0, 6.6, 22.94], [1.41, 4.27, 23.63], [0.0, 1.88, 24.22], [1.41, 7.99, 24.96], [0.0, 12.21, 2.5], [1.41, 14.57, 3.23], [0.0, 8.47, 3.83], [1.41, 10.8, 4.51], [0.0, 13.14, 5.18], [1.41, 15.52, 5.84], [0.0, 9.38, 6.5], [1.41, 11.72, 7.18], [0.0, 14.08, 7.82], [1.41, 16.45, 8.5], [0.0, 10.3, 9.17], [1.41, 12.64, 9.84], [0.01, 15.04, 10.43], [1.42, 8.89, 11.22], [0.02, 11.18, 11.86], [1.41, 13.64, 12.42], [-0.03, 15.86, 13.17], [1.41, 11.76, 14.31], [-0.0, 9.46, 14.96], [1.42, 15.56, 15.57], [0.01, 13.22, 16.29], [1.4, 10.87, 16.97], [0.05, 17.02, 17.66], [1.41, 14.63, 18.27], [-0.01, 12.28, 18.95], [1.4, 9.93, 19.63], [0.01, 16.04, 20.29], [1.42, 13.68, 20.94], [-0.0, 11.33, 21.61], [1.41, 8.95, 22.28], [0.0, 15.08, 22.95], [1.41, 12.74, 23.63], [0.0, 10.36, 24.22], [1.41, 16.46, 24.97], [2.82, 12.21, 2.5], [4.24, 14.57, 3.24], [2.83, 8.47, 3.83], [4.24, 10.8, 4.51], [2.83, 13.14, 5.18], [4.24, 15.51, 5.85], [2.82, 9.38, 6.51], [4.24, 11.72, 7.18], [2.82, 14.07, 7.84], [4.23, 16.45, 8.5], [2.83, 10.31, 9.19], [4.23, 12.64, 9.86], [2.82, 15.03, 10.45], [4.23, 8.88, 11.26], [2.83, 11.21, 11.92], [4.23, 13.67, 12.45], [2.79, 15.92, 13.14], [4.24, 11.78, 14.33], [2.8, 9.51, 14.9], [4.23, 15.53, 15.53], [2.82, 13.23, 16.23], [4.23, 10.86, 16.96], [2.83, 16.97, 17.59], [4.24, 14.63, 18.26], [2.82, 12.29, 18.92], [4.24, 9.93, 19.62], [2.83, 16.03, 20.27], [4.24, 13.68, 20.94], [2.82, 11.33, 21.61], [4.24, 8.95, 22.28], [2.83, 15.08, 22.94], [4.24, 12.74, 23.63], [2.83, 10.36, 24.22], [4.24, 16.46, 24.96], [4.24, 5.58, 14.42]]}, "run_times": ["search for forms and paths on the learned potential PET-MAD, 22 runs (107 to 161 atoms): 2 to 792 s each on 8 vCPUs (AMD EPYC, Intel Xeon).", "search for forms and paths on the learned potential PET-MAD, 2 runs (159 to 161 atoms): 1,804 to 7,388 s each on 16 vCPUs (AMD EPYC, Intel Xeon).", "r²SCAN relaxations of forms, paths and saddles in the DFT code, 31 runs (107 to 161 atoms): 49 to 1,101 s each on 8 vCPUs (AMD EPYC).", "r²SCAN single point, with a search for lower electronic states, in the DFT code, 2 runs (160 atoms): 145 to 258 s each on 16 vCPUs (AMD EPYC).", "PBEsol stresses of the perfect crystal, for its lattice, in the DFT code (1 atoms): 4 s on 16 vCPUs (AMD EPYC).", "PBEsol single point, with a search for lower electronic states, in the DFT code (160 atoms): 131 s on 16 vCPUs (AMD EPYC).", "RPBE stresses of the perfect crystal, for its lattice, in the DFT code (1 atoms): 4 s on 16 vCPUs (AMD EPYC).", "RPBE single point, with a search for lower electronic states, in the DFT code, 2 runs (160 atoms): 80 to 83 s each on 16 vCPUs (AMD EPYC).", "r²SCAN single point, with a search for lower electronic states, in the DFT code, 9 runs (159 to 161 atoms): 20 to 27 s each on one H100.", "r²SCAN single point, with a search for lower electronic states, in the DFT code, 7 runs (159 to 161 atoms): 18 to 21 s each on one H200.", "PBEsol single point, with a search for lower electronic states, in the DFT code, 2 runs (159 atoms): 18 to 24 s each on one H100.", "PBEsol single point, with a search for lower electronic states, in the DFT code, 7 runs (159 to 161 atoms): 13 to 17 s each on one H200.", "RPBE single point, with a search for lower electronic states, in the DFT code, 6 runs (159 to 161 atoms): 13 to 16 s each on one H200.", "RPBE single point, with a search for lower electronic states, in the DFT code, 2 runs (159 to 161 atoms): 14 to 17 s each on one H100.", "r²SCAN single point, with a search for lower electronic states, in the DFT code, 5 runs (107 to 108 atoms): 103 to 130 s each on 8 vCPUs (AMD EPYC).", "PBEsol single point, with a search for lower electronic states, in the DFT code, 5 runs (107 to 108 atoms): 45 to 67 s each on 8 vCPUs (AMD EPYC).", "RPBE single point, with a search for lower electronic states, in the DFT code, 5 runs (107 to 108 atoms): 45 to 63 s each on 8 vCPUs (AMD EPYC)."]}